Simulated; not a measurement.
{"film": "amorphous In–Ga–Zn oxide (In:Ga:Zn = 1:2:1)", "defect": "an oxygen vacancy", "series": "Oxygen vacancies in amorphous In–Ga–Zn oxide (In:Ga:Zn = 1:2:1), from site to site", "method": "Plane-wave PAW DFT in our DFT code, at the one k-point (¼, ¼, ¼) and at the film's own fixed lattice. r²SCAN found the structures, with the middle of a smooth cutoff at 330 eV in the searches and then at 540 eV. HSE06, DD-PBE0 and HISS are single points at those structures, at 510 eV. DD-PBE0 has 1/ε∞ = 0.287 of exact exchange, by the film's calculated ε∞, and HISS is a double range-separated hybrid. An even number of electrons was relaxed without spin, and then tested for a lower magnetic state in r²SCAN, but in the hybrids only at saddles with a narrow gap. \"HSE06, relaxed\" is no single point, but has each structure converged again in HSE06. At each charge DFT relaxed starting structures about the site, and for a full shell that stayed there a learned potential proposed more. The lowest form at the site was taken, which needn't be the lowest in the cell. Where hops were searched, it then settled, step by step, into any lower minimum that it reaches with its electrons kept, either over less than 0.2 eV or, if that minimum is no hop away, by a way no higher than its lowest hop. Values are for the settled form unless they say otherwise. A vacancy lies at that O site of the perfect film which is left over when all O are matched to those by the least movement, so it can move while trapped electrons stay on some of the same metals. An ionised one often settles at another site, and its main level then includes that move. Annealing, which wasn't done, would let an ionised one find lower sites and the glass close up further about it, and so raise its levels. A hop moves an O or H by over 1.5 Å to another site, or changes what an H is bonded to. It keeps any trapped electrons at every minimum and saddle on its way, and in r²SCAN has a barrier back of at least 0.15 eV. Its barrier is r²SCAN's highest saddle over the start, with no zero-point energy or correction for images. Where it has several, those within 0.1 eV of that one were tested too, and some lower ones, as where its prefactor is large. Its rate adds the waiting time over any of them that lengthens the wait by a quarter or more in some method. An untested one may still be the slowest. A rate is along that one way, and counts no time in any minimum but the start. A hop's end may fall further. A single hop may be undone, so these aren't the activation energies of diffusion. Climbing-image nudged elastic bands (NEBs) ran towards the likeliest neighbouring minima. A saddle was sought at each hump, and any that converged was relaxed down both sides, until saddles, or NEBs with no hump, joined the two ends, or a few rounds had run. The lowest hops found are given, with each sort of end in turn. Rates are from harmonic transition-state theory with quantum modes and no thermal expansion, times Skodje and Truhlar's tunnelling factor for a parabolic barrier. A prefactor is one saddle's rate divided by exp(−barrier/kT), so it includes the zero-point energy, which the barrier leaves out. Every method's rate has r²SCAN's prefactor, in which any other mode within 15 cm⁻¹ of zero counts as 15. The modes are the whole cell's, at the lower cutoff. Structures and charges are r²SCAN's. In, Ga and Zn count as bonded to O within 2.65, 2.35 and 2.5 Å, and to H within 2.45, 2.2 and 2.25. A bond to O is broken or made if it passes that by 0.15 Å on both sides. Coordinates are in Å from the O, the vacant site, the H or the middle of two H.", "film's_making": "The film is modelled by 8 cubic, periodic and stoichiometric cells of 171 atoms, with no surface and no hydrogen of their own. A learned potential cooled each from a melt, at 10 K/ps from 1,900 to 700 K, at no pressure. r²SCAN relaxed the cells to zero pressure, though a cube keeps a shear stress of about 1 GPa, and aged them: it put a vacancy (neutral, and +2) or a proton at each O, or a hydride beside each metal atom, relaxed, undid that and relaxed again, and kept any form that was over 0.04 eV lower with no O–O or metal–metal bond. A wider search can still find lower ones. A sputtered or ALD film isn't made so, and its structure may differ.", "known_errors": "At 34 sites r²SCAN's search was repeated with twice the effort and another seed. Of their 50 lowest barriers, 37 stayed within 0.05 eV. The rest moved by a median of 24%, and three several-fold, mostly as the defect began in another form. At the full cutoff and with opposite finite differences, 12 hops' r²SCAN prefactors moved by 0.08 of a decade (root mean square; 20%), but the harmonic approximation itself wasn't tested. Converged again in cells eight times as large, in r²SCAN at the lower cutoff, 61 barriers moved by 0.10 eV (root mean square; 12% of their mean), and most where the defect rearranges the film widely. Nine more had saddles whose filled level lay over r²SCAN's conduction edge or within 0.3 eV of it, and at least four of those ionised. Even with their electrons kept at the defect, the nine fell by 25% on average (17% in HSE06 at those structures), and two by over 75%. At the same structures, 31 r²SCAN barriers differed in VASP by 0.05 eV (root mean square; 6%). Against the RPA at the same structures, 36 barriers of defects with H were on average 12% lower in r²SCAN, and 7 to 8% in HSE06 and DD-PBE0, while HISS's scattered by 12%. For 24 of bare vacancies, the root mean square difference was 5% in HSE06 and DD-PBE0, 10% in r²SCAN and 14% in HISS. ", "lab_check": "We found no measured barrier or rate that is known to be this defect's, so these values are unchecked. Models of films' anneals and transistors' drift that were built on like calculations have missed their tests against measurements.", "cell": {"atoms": "In18 Ga36 Zn18 O99", "side_Å": 13.03, "film's_density_g/cm³": 5.66}, "site": "cell 5, site 163 (InGaZn), an O that was chosen at random, apart from its cell's others, but its defect then led to a lower form of the cell, in which it needn't be a typical one", "charges": [{"charge": "+2", "start": {"vacant_O_site_in_the_perfect_film": {"its_metals_(and_how_many_O_each_has)": "Ga at 1.84 Å (4 O), Zn at 2.01 Å (4 O), In at 2.18 Å (5 O)", "Bader_charge_e": -1.3, "electron's_potential_energy_over_the_mean_at_O_eV": 0.21}}, "search": "11 relaxations at neighbouring places, 21 NEBs and 22 saddles", "hops": [{"hop": "the vacancy moves", "saddles_on_the_way": 2, "at_the_highest": "a rearrangement on the way", "film's_change": {"furthest_move": "O by 1.88 Å", "move_over_0.5_Å": "6 O and 1 Ga", "bonds_broken": "1 In–O, 4 Ga–O and 2 Zn–O", "bonds_made": "1 In–O and 2 Ga–O"}, "saddle": {"its_unstable_mode_moves_most": "O", "moving_O's_metals": "Zn at 1.89 Å (4 O), In at 2.07 Å (5 O), Ga at 2.29 Å (5 O), Zn at 2.29 Å (5 O)", "atoms_within_3.5_Å_of_the_moving_O_xyz": "O 0.00 0.00 0.00; Zn -0.40 1.13 1.46; In 1.26 -1.64 -0.10; Ga -1.49 -0.97 -1.44; Zn 1.57 1.40 -0.91; O -1.41 0.83 -1.98; O -0.14 -2.25 -1.59; O 2.63 -0.38 -1.00; O -1.57 2.51 0.36; O 1.64 1.67 1.96; O 1.91 -1.46 1.95; O -2.78 -1.52 -0.02; Ga 2.67 0.18 2.12; Ga -2.56 1.99 -1.12", "imaginary_wavenumber_cm⁻¹": 104}, "end": {"metals_about_the_emptied_site": "InGaZn"}, "end_over_the_start_eV": {"r²SCAN": -0.09, "HSE06": -0.08, "DD-PBE0": -0.06, "HISS": -0.06, "HSE06, relaxed": -0.07}, "barrier_eV": {"r²SCAN": 0.27, "HSE06": 0.28, "DD-PBE0": 0.31, "HISS": 0.32, "HSE06, relaxed": 0.3}, "barrier's_range_across_methods": {"eV": 0.06, "percent_of_their_mean": 19}, "zero-point_change_eV": -0.03, "rates": {"100 °C": {"prefactor_THz": 4.1, "log10_of_the_rate_per_second": {"r²SCAN": 9.0, "HSE06": 8.8, "DD-PBE0": 8.5, "HISS": 8.3, "HSE06, relaxed": 8.6}, "range_in_decades": 0.8}, "250 °C": {"prefactor_THz": 3.7, "log10_of_the_rate_per_second": {"r²SCAN": 10.0, "HSE06": 9.9, "DD-PBE0": 9.6, "HISS": 9.5, "HSE06, relaxed": 9.7}, "range_in_decades": 0.6}, "400 °C": {"prefactor_THz": 3.6, "log10_of_the_rate_per_second": {"r²SCAN": 10.6, "HSE06": 10.4, "DD-PBE0": 10.3, "HISS": 10.1, "HSE06, relaxed": 10.3}, "range_in_decades": 0.4}}}, {"hop": "the vacancy moves", "saddles_on_the_way": 2, "film's_change": {"furthest_move": "O by 2.39 Å", "move_over_0.5_Å": "3 O and 1 Ga", "bonds_broken": "2 Ga–O and 2 Zn–O", "bonds_made": "1 In–O and 1 Ga–O"}, "saddle": {"its_unstable_mode_moves_most": "O", "moving_O's_metals": "Zn at 1.85 Å (4 O), In at 2.01 Å (5 O)", "atoms_within_3.5_Å_of_the_moving_O_xyz": "O 0.00 0.00 0.00; Zn -0.07 -1.74 0.60; In -0.12 0.01 -2.01; O -0.47 2.28 -1.38; O -0.07 -1.11 2.58; Ga 1.22 2.50 -0.57; O 0.62 -1.95 -2.20; Ga 1.36 0.01 2.79; O 1.63 -2.79 0.35; O 2.89 1.67 -0.82; Zn -1.96 2.86 -0.42", "imaginary_wavenumber_cm⁻¹": 73}, "end": {"metals_about_the_emptied_site": "Ga2Zn"}, "end_over_the_start_eV": {"r²SCAN": 0.79, "HSE06": 0.79, "DD-PBE0": 0.83, "HISS": 0.86, "HSE06, relaxed": 0.79}, "barrier_eV": {"r²SCAN": 0.97, "HSE06": 0.99, "DD-PBE0": 1.02, "HISS": 1.05, "HSE06, relaxed": 0.98}, "barrier's_range_across_methods": {"eV": 0.08, "percent_of_their_mean": 8}, "zero-point_change_eV": 0.0, "rates": {"100 °C": {"prefactor_THz": 1.4, "log10_of_the_rate_per_second": {"r²SCAN": -1.0, "HSE06": -1.2, "DD-PBE0": -1.6, "HISS": -2.0, "HSE06, relaxed": -1.1}, "range_in_decades": 1.0}, "250 °C": {"prefactor_THz": 1.5, "log10_of_the_rate_per_second": {"r²SCAN": 2.8, "HSE06": 2.7, "DD-PBE0": 2.4, "HISS": 2.1, "HSE06, relaxed": 2.7}, "range_in_decades": 0.7}, "400 °C": {"prefactor_THz": 1.5, "log10_of_the_rate_per_second": {"r²SCAN": 4.9, "HSE06": 4.8, "DD-PBE0": 4.6, "HISS": 4.3, "HSE06, relaxed": 4.8}, "range_in_decades": 0.6}}}, {"hop": "the vacancy moves", "saddles_on_the_way": 2, "film's_change": {"furthest_move": "O by 2.40 Å", "move_over_0.5_Å": "9 O, 3 Ga, 1 In and 1 Zn", "bonds_broken": "2 Ga–O and 2 Zn–O", "bonds_made": "2 In–O, 2 Ga–O and 1 Zn–O"}, "saddle": {"its_unstable_mode_moves_most": "O", "moving_O's_metals": "Ga at 1.79 Å (4 O), In at 1.99 Å (5 O)", "atoms_within_3.5_Å_of_the_moving_O_xyz": "O 0.00 0.00 0.00; Ga -1.12 0.36 -1.35; In 1.98 -0.05 0.17; O -2.50 -0.32 -0.13; Zn 0.08 2.48 1.36; O -0.59 2.14 -1.83; O 1.85 2.10 0.79; Ga -2.58 -1.07 1.54; O 2.47 -2.07 0.44; O 3.05 0.91 -1.27", "imaginary_wavenumber_cm⁻¹": 92}, "end": {"metals_about_the_emptied_site": "InGa2"}, "end_over_the_start_eV": {"r²SCAN": 0.9, "HSE06": 0.9, "DD-PBE0": 0.91, "HISS": 0.96, "HSE06, relaxed": 0.9}, "barrier_eV": {"r²SCAN": 1.09, "HSE06": 1.0, "DD-PBE0": 0.97, "HISS": 0.89, "HSE06, relaxed": 0.98}, "barrier's_range_across_methods": {"eV": 0.21, "percent_of_their_mean": 21}, "zero-point_change_eV": 0.05, "rates": {"100 °C": {"prefactor_THz": 0.34, "log10_of_the_rate_per_second": {"r²SCAN": -3.2, "HSE06": -2.0, "DD-PBE0": -1.6, "HISS": -0.4, "HSE06, relaxed": -1.7}, "range_in_decades": 2.8}, "250 °C": {"prefactor_THz": 0.47, "log10_of_the_rate_per_second": {"r²SCAN": 1.1, "HSE06": 2.0, "DD-PBE0": 2.3, "HISS": 3.1, "HSE06, relaxed": 2.3}, "range_in_decades": 2.0}, "400 °C": {"prefactor_THz": 0.54, "log10_of_the_rate_per_second": {"r²SCAN": 3.6, "HSE06": 4.2, "DD-PBE0": 4.5, "HISS": 5.1, "HSE06, relaxed": 4.4}, "range_in_decades": 1.5}}, "notes": ["In HISS there is little or no barrier back, so the end wouldn't last."]}]}, {"charge": "0", "start": {"vacant_O_site_in_the_perfect_film": {"its_metals_(and_how_many_O_each_has)": "Ga at 1.84 Å (4 O), Zn at 2.01 Å (4 O), In at 2.18 Å (5 O)", "Bader_charge_e": -1.3, "electron's_potential_energy_over_the_mean_at_O_eV": 0.21}, "trapped_electrons": {"of_the_highest_filled_level": "Ga with 3 O has 27% (and gains 0.84 e), Zn with 3 O has 16% (and gains 0.30 e)", "closest_of_those_metals": "Ga–Zn at 2.71 Å, against 3.31 in the perfect film"}}, "search": "12 relaxations at neighbouring places, 13 NEBs and 17 saddles", "ionising": "It can give electrons to the conduction band. In r²SCAN the lowest such way found has its top 0.56 eV over the start. That is only an upper bound, and has no rate, since the band lies well over its true edge at this k-point. That way is lower than any hop that was found at this charge, so in r²SCAN it would probably ionise first.", "hops": [{"hop": "the vacancy moves", "saddles_on_the_way": 2, "film's_change": {"furthest_move": "O by 2.81 Å", "move_over_0.5_Å": "3 O, 2 Ga and 2 Zn", "bonds_broken": "2 Ga–O and 1 Zn–O", "bonds_made": "1 In–O, 2 Ga–O and 2 Zn–O"}, "saddle": {"its_unstable_mode_moves_most": "O", "moving_O's_metals": "Ga at 1.82 Å (4 O), Zn at 1.87 Å (4 O)", "atoms_within_3.5_Å_of_the_moving_O_xyz": "O 0.00 0.00 0.00; Ga -1.69 0.61 0.25; Zn -0.04 -1.35 1.30; O -1.58 2.11 -0.80; Zn -0.33 1.70 -2.16; O 1.54 -2.39 0.66; O -2.12 0.41 2.02; O 2.63 -1.05 -1.30; Zn 2.16 1.98 1.08; O -3.13 -0.55 -0.33; O 2.30 2.15 -0.91; Ga 3.02 -1.17 0.60; O -1.63 -2.60 1.35; O 1.15 0.88 -3.03; Ga 2.73 0.69 -1.88", "imaginary_wavenumber_cm⁻¹": 71}, "end": {"trapped_electrons": {"of_the_highest_filled_level": "Ga with 3 O has 21% (and gains 0.64 e), In with 4 O has 16% (and gains 0.50 e)", "closest_of_those_metals": "Ga–In at 2.69 Å, against 3.68 in the perfect film"}, "metals_about_the_emptied_site": "GaZn2"}, "end_over_the_start_eV": {"r²SCAN": 0.06, "HSE06": 0.02, "DD-PBE0": 0.01, "HISS": -0.04, "HSE06, relaxed": 0.03}, "barrier_eV": {"r²SCAN": 0.8, "HSE06": 0.84, "DD-PBE0": 0.85, "HISS": 0.9, "HSE06, relaxed": 0.84}, "barrier's_range_across_methods": {"eV": 0.1, "percent_of_their_mean": 12}, "zero-point_change_eV": -0.01, "rates": {"100 °C": {"prefactor_THz": 3.9, "log10_of_the_rate_per_second": {"r²SCAN": 1.8, "HSE06": 1.3, "DD-PBE0": 1.1, "HISS": 0.4, "HSE06, relaxed": 1.2}, "range_in_decades": 1.4}, "250 °C": {"prefactor_THz": 3.9, "log10_of_the_rate_per_second": {"r²SCAN": 4.9, "HSE06": 4.5, "DD-PBE0": 4.4, "HISS": 3.9, "HSE06, relaxed": 4.4}, "range_in_decades": 1.0}, "400 °C": {"prefactor_THz": 3.9, "log10_of_the_rate_per_second": {"r²SCAN": 6.6, "HSE06": 6.3, "DD-PBE0": 6.2, "HISS": 5.8, "HSE06, relaxed": 6.3}, "range_in_decades": 0.8}}}]}], "note_on_the_runs": "A run of rough relaxations has up to four, with the time of all and the steps of the longest.", "run_times": ["rough r²SCAN relaxations of a search, in our DFT code, 6 runs (170 atoms): 273 to 421 s each on 8 vCPUs (AMD EPYC).", "rough r²SCAN bands, with their saddles and descents, in our DFT code, 34 runs (170 atoms): 138 to 2,144 s each on 8 vCPUs (AMD EPYC).", "r²SCAN saddle search and single point, in our DFT code, 5 runs (170 atoms): 227 to 382 s each on 8 vCPUs (AMD EPYC).", "single points in HSE06, DD-PBE0, HISS, with the search for lower states, in our DFT code, 8 runs (170 atoms): 39 to 55 s each on one H200.", "HSE06 saddle search and single point, in our DFT code, 4 runs (170 atoms): 25 to 67 s each on one H200.", "r²SCAN relaxation and single point, in our DFT code, 4 runs (170 atoms): 166 to 259 s each on 8 vCPUs (AMD EPYC).", "HSE06 relaxation and single point, in our DFT code, 4 runs (170 atoms): 20 to 27 s each on one H200.", "the whole cell's rough r²SCAN force constants, by finite differences, in our DFT code, 6 runs (170 atoms): 162 to 217 s each on one H200."]}